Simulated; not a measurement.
{"formula": "Cd3PAt3", "space_group": "Pm", "property": "electric field gradients and quadrupole couplings", "method": {"name": "r²SCAN+rVV10", "program": "dft", "known_error": "In our tests on 74 crystals, 83 quadrupole couplings of various elements lay typically 10% from the measured ones, and within 25% four times in five, though small ones can be far off."}, "notes": ["The gradients are for atoms at rest. Vzz is the tensor's principal value of largest size. A site's number counts its element's sites in the structure's order.", "Spin–orbit coupling is left out, which can move the gradients at and beside At. In our tests it moved some heavy elements' by next to nothing, and Bi's in Bi₂Se₃ by over half.", "We haven't compared a gradient at At1, At2 and At3 with measurement, so the known error doesn't cover it.", "The remaining notes are on the crystal's structure and ground state.", "Nearly all the compounds of At from which the hull is built are copies of like elements' compounds, so a missing competing phase is likelier than usual.", "Spin–orbit coupling, left out unless a result names it, is strong in At. In our r²SCAN tests it raised four astatides' formation energies by 0.2 eV per At atom, lowered KAtF₄'s by as much, and narrowed the astatides' gaps by up to 0.9 eV.", "The ground state's two gaps alone don't show whether spin–orbit coupling has inverted the bands.", "The gap in r²SCAN+rVV10 is typically 20 to 30% too narrow, by our tests.", "With spin–orbit coupling a gap in r²SCAN+rVV10 is usually too narrow, unless the bands are inverted, so it needn't be nearer the real one than the gap without."], "structure": {"cell": {"a": 7.417, "b": 4.475, "c": 7.8, "beta": 90.39}, "sites": [["Cd", "1a", 0, 0, 0], ["Cd", "1a", 0.4568, 0, 0.749], ["Cd", "1b", 0.0363, 0.5, 0.5939], ["P", "1a", 0.1243, 0, 0.7063], ["At", "1a", 0.6223, 0, 0.0854], ["At", "1b", 0.1515, 0.5, 0.2152], ["At", "1b", 0.626, 0.5, 0.5469]], "relaxed_in": "r²SCAN+rVV10", "starting_structure": "a guess, made by putting other elements into another crystal's structure, with its cell estimated from like compounds, by learned potentials and a fit to DFT's volumes"}, "values": {"sites": {"Cd1": {"Vzz_1e21_V_per_m2": -14.8, "asymmetry": 0.32}, "Cd2": {"Vzz_1e21_V_per_m2": -14.1, "asymmetry": 0.38}, "Cd3": {"Vzz_1e21_V_per_m2": -21.6, "asymmetry": 0.31}, "P": {"Vzz_1e21_V_per_m2": 0.68, "asymmetry": 0.29}, "At1": {"Vzz_1e21_V_per_m2": -88.1, "asymmetry": 0.37, "Vzz_axis": "along b"}, "At2": {"Vzz_1e21_V_per_m2": -47.3, "asymmetry": 0.33, "Vzz_axis": "at 75° to its shortest bond (to Cd)"}, "At3": {"Vzz_1e21_V_per_m2": -42.4, "asymmetry": 0.33, "Vzz_axis": "at 74° to its shortest bond (to Cd)"}}}, "ground_state": {"method": "r²SCAN+rVV10", "program": "dft", "energy_above_hull_meV_per_atom": 9, "magnetic_order": "none"}, "notes_on_the_results": {"notes": ["By Löwdin's projections, At1's p orbital along the axis of Vzz holds 1.98 electrons, and the two across it 1.77 each on average; At2's p orbital along the axis of Vzz holds 1.92 electrons, and the two across it 1.82 each on average; At3's p orbital along the axis of Vzz holds 1.91 electrons, and the two across it 1.82 each on average. These counts move charge from anions to cations, so they compare only between sites with like neighbours, and to about 0.03 electron. In our tests such counts followed large changes of a gradient, but not always those of about 10%."]}, "run_times": {"this_property": ["r²SCAN+rVV10 single point with electric field gradients (7 atoms, 168 k-points): 42 s on 4 vCPUs (Intel Xeon).", "r²SCAN+rVV10 single point (7 atoms, 168 k-points): 77 s on 4 vCPUs (Intel Xeon).", "Together these used 7.9 vCPU-minutes."]}}